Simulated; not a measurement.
{"formula": "K5CoPoO2", "space_group": "P4/mmm", "property": "orbital make-up of the electronic states", "method": {"name": "r²SCAN+rVV10, with Löwdin's projections of the states", "program": "our DFT code", "known_error": "In our tests on 61 crystals, our DFT code and VASP agreed within 0.05 eV on a centre and 1 point on a share nine times in ten, but another choice of orbitals often changes a share by 10 to 60% of itself, and typically moves a centre by 0.1 eV, or by 0.3 for an early metal's d and 0.7 for a metal's p."}, "notes": ["Our DFT code projects the states on free atoms' orbitals, made orthogonal by Löwdin's method, and our own script averages over energy, so counts and shares are approximate.", "A shell's centre is the mean energy of the middle 80% of its filled states, over all its element's atoms, and its marks are the means around their 10% and 90% points. Its count includes its share of the bonds, so a formally empty shell has one too.", "What a shell has below the lowest energy that is counted, as in the 2s bands of N, O and F, is left out, so its count can be short.", "Energies are from the valence-band top, and states are counted down to −12 eV, or −17 for K 3p. A shell may have gaps between its marks, so its centre is a mean and needn't be a level. Weight in a distant band can pull a mark far out, and the centre too.", "The shares of the highest filled and the lowest empty state are means over any states that are degenerate with them. Those within 0.3 eV can differ, since a flatter band nearby can outweigh that state.", "These states are calculated without spin–orbit coupling, which would split Po 6p.", "The remaining notes are on the crystal's structure and ground state.", "Nearly all the compounds of Po from which the hull is built are copies of like elements' compounds, so a missing competing phase is likelier than usual.", "Without a U, the gap in r²SCAN+rVV10 of a compound with moments on an open d shell can be several times too narrow.", "r²SCAN+rVV10 can choose the wrong magnetic order, or give one to a crystal that really has none."], "caution": "Some of these results are doubtful; see the notes after them.", "values": {"filled_shells": {"K 3p": {"electrons_per_atom": 6.0, "centre_eV": -14.91, "lower_mark_eV": -15.2, "upper_mark_eV": -14.7}, "Co 3d": {"electrons_per_atom": 7.5, "centre_eV": -1.8, "lower_mark_eV": -4.9, "upper_mark_eV": -0.1}, "Po 6p": {"electrons_per_atom": 5.3, "centre_eV": -2.07, "lower_mark_eV": -2.4, "upper_mark_eV": -1.8}, "O 2p": {"electrons_per_atom": 5.2, "centre_eV": -3.49, "lower_mark_eV": -5.1, "upper_mark_eV": -1.9}}, "shares_within_0.3_eV_of_the_valence_band_top_percent": {"Co 3d": 94, "the rest": 6}, "shares_within_0.3_eV_of_the_conduction_band_bottom_percent": {"O 2p": 7, "Co 3d": 4, "Po 6p": 3, "the rest": 86}, "shares_of_the_highest_filled_state_percent": {"Co 3d": 95, "the rest": 5}, "shares_of_the_lowest_empty_state_percent": {"O 2p": 8, "the rest": 92}}, "structure": {"cell": {"a": 5.404, "c": 8.866}, "sites": [["K", "1a", 0, 0, 0], ["K", "4i", 0, 0.5, 0.2773], ["Co", "1b", 0, 0, 0.5], ["Po", "1c", 0.5, 0.5, 0], ["O", "2g", 0, 0, 0.3043]], "relaxed_in": "r²SCAN+rVV10", "starting_structure": "a guess, made by putting other elements into another crystal's structure, with its cell estimated from like compounds, by learned potentials and a fit to DFT's volumes"}, "ground_state": {"method": "r²SCAN+rVV10", "program": "our DFT code", "energy_above_hull_meV_per_atom": 0, "magnetic_order": "antiferromagnetic"}, "notes_on_the_results": {"notes": ["The highest energy at which K 3p holds most of the states is −14.53 eV, and the next band begins 2.00 eV above that.", "The rest of the states lies in shells that aren't named, such as most elements' outer s, or in no orbital, as between the atoms. At the conduction-band bottom it is so large that the named shells are a poor description. Most metals' empty p shells aren't projected on, so their neighbours' counts and shares take in part of that weight."]}, "run_times": {"this_property": ["Our DFT code, r²SCAN+rVV10 single point with density of states (18 atoms, 4×4×4 k-mesh, 448-point k-mesh for the density of states, spin-polarised): 78 s on 16 vCPUs (Intel Xeon)."]}}